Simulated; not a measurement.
{"formula": "La2CuGa3", "space_group": "P-6m2", "property": "Bader charges", "method": {"name": "r²SCAN, with Bader's analysis of the density", "program": "our DFT code", "known_error": "In our tests on over 100 crystals, our DFT code's and VASP's mean charges of an element differed by 0.01 e in the median, and by about 0.3 e at most, in perchlorates, where our DFT code's match a calculation with all the electrons."}, "notes": ["Sites are numbered by element in the order of the structure's list, and are given only where an element's atoms differ by 0.05 e or more.", "A Bader charge is not an oxidation state: in a salt it's usually smaller, and in an alloy it also counts how the atoms share the space.", "Our own script averages the atoms' charges, and gives any maximum of the density on a bond between two like atoms of a non-metal or metalloid to those atoms.", "Electrons between the atoms, as in an electride, count as an atom's unless the density has a maximum there."], "values": {"mean_charges_e": {"La": 1.46, "Cu": -0.69, "Ga": -0.74}, "charges_of_unlike_sites_e": {"Ga1": -0.75, "Ga2": -0.79, "Ga3": -0.69}, "mean_basin_volumes_Å3": {"La": 24.1, "Cu": 20.0, "Ga": 23.8}}, "structure": {"cell": {"a": 4.298, "c": 8.726}, "sites": [["La", "2g", 0, 0, 0.2378], ["Cu", "1c", "1/3", "2/3", 0], ["Ga", "1d", "1/3", "2/3", 0.5], ["Ga", "1e", "2/3", "1/3", 0], ["Ga", "1f", "2/3", "1/3", 0.5]], "relaxed_in": "r²SCAN", "starting_structure": "a guess, made by putting other elements into another crystal's structure, and relaxing or resizing it with learned potentials"}, "ground_state": {"method": "r²SCAN", "program": "our DFT code", "energy_above_hull_meV_per_atom": 27, "magnetic_order": "none"}, "notes_on_the_results": {"notes": ["The remaining notes are on the crystal's structure and ground state.", "The crystal's relaxation began in space group P3m1 with 6 atoms in the primitive cell, and ended within 0.03 Å of the higher symmetry of space group P-6m2."]}, "run_times": {"this_property": ["Our DFT code, r²SCAN single point with Bader charges (6 atoms, 882 k-points): 33 s on 4 vCPUs (AMD EPYC)."]}}